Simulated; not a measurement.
{"material": "Fm-3m CoSi₂(111) on R-3m Ba₃P₂O₈(0001)", "family": "metals on semiconductors and insulators", "design": {"substrate": "Ba3P2O8", "film": "CoSi2", "fit": 1}, "method": "One abrupt interface between two stoichiometric slabs in vacuum, at 0 K, with the film strained to the substrate. Indices are on the axes of each space group's standard setting. Each crystal was relaxed beforehand in r²SCAN+rVV10 in VASP. The learned potential PET-MAD ranked its faces and endings, and with D3 chose the arrangement, and but for magnetic metals and some other magnets set the film's thinning and inner displacements and each slab's far face, which DFT holds as they are. r²SCAN+rVV10 in our DFT code (PAW, 480 eV, dipole correction) relaxed up to 6 Å on each side of the interface, and the same atoms of each slab alone, for up to three pairs of endings. The values are those of the pair with the highest work of separation less the cost of its two cuts, which is the potential's less what the bare slabs gain in DFT. Band edges are those of the unstrained bulk crystals in HSE06, plus any spin–orbit shift from r²SCAN in VASP, lined up by the atoms' potentials in each slab's middle, and followed to the interface along any field there.", "check_against_measurements": {"summary": "The barriers were compared with published measurements on 249 pairs, whatever face was measured and with a pair's two barriers related by its measured gap, and were 0.45 eV off for electrons and 0.53 for holes (root mean square), with the largest misses on wide gaps. Their differences between two substrates under one metal beat predicting none, though for electrons only narrowly without the gaps of over 5 eV, but those between two metals on one substrate didn't: they were 0.44 eV off against 0.38, though 70% of those measured at 0.2 eV or more had the right sign. The works were compared with those of 62 pairs, mostly from liquid drops on ceramics or glass and then raised by 28% (the median by which the solid metals' calculated surface energies exceed their liquids' measured surface tensions), and were 0.76 J/m² too high on average, most of all on nitrides, SiC and diamond, and their differences were worse than predicting none (1.04 against 0.54 J/m²). The dipole is unchecked. Where two metals' barriers were calculated to differ by 0.65 eV or more, the measured difference was typically a third of that, so a ranking of metals is the calculation's, and may not hold in real contacts. The 25 electron barriers that were calculated at 0.6 eV or less, with 1.5 eV or more for holes, were 0.5 eV too low on average. About a fifth of the library was added after this comparison: most of its magnets, ordered alloys and semimetals, every crystal of over 24 atoms, and those with Pr, Nd or a noble gas. Eleven electron barriers with those metals, seven of them Cr's, were then 0.77 eV off, or 0.43 without Cr on BN, which was 2.2 eV too low. Three more were stopped unfinished.", "properties": {"electron barrier": {"bar": "missed, with an error in a change of substrate of 0.63 eV, against a bar of 0.40 and 1.31 for predicting no change", "least_change_taken_as_resolved": "0.65 eV"}, "hole barrier": {"bar": "missed, with an error in a change of substrate of 0.80 eV, against a bar of 0.40 and 1.71 for predicting no change", "least_change_taken_as_resolved": "0.8 eV"}}, "failed": {"a barrier's change between two metals on one substrate": "an error of 0.44 eV, against a bar of 0.40 and 0.38 for predicting no change", "work of separation": "an error in a change of 1.04 J/m², against a bar of 0.45 and 0.54 for predicting no change"}}, "known_limit": "Against measurements of liquid metals on crystals with a gap, this method's works of separation did worse than predicting no change. They are those of ideal, clean faces, and can be many times the measured ones, above all on diamond, SiC and nitrides. Our DFT code often warns that a k-mesh, which is shifted off Γ, lacks the crystal's symmetry. For 107 bulk crystals with that warning, the HSE06 gaps were within 0.1 eV of VASP's. Its effect on the slabs is untested.", "warnings": ["Nothing tests how far the two crystals would react in time, or whether this interface could be grown. Other faces, endings or oxygen contents can give very different values."], "substrate": {"formula": "Ba3P2O8", "space_group": "R-3m", "lattice_lengths_A": [5.575, 5.575, 20.902], "face": "(0001)", "cells_in_the_ending": 1, "outer_planes_before_relaxing": "Ba, O₃ at 0.5 Å, P at 1.1 Å, BaO₂ at 2.6 Å", "on_the_relaxed_bare_face": "each element's outermost atom lies at a depth of 0.0 Å for Ba, 0.4 Å for O and 0.9 Å for P", "hse06_gap_eV": 7.06, "r2scan_rvv10_gap_without_spin_orbit_coupling_eV": 5.98, "spin_orbit_coupling_included": true, "bare_ionisation_energy_eV": 5.31, "bare_electron_affinity_eV": -1.75}, "film": {"formula": "CoSi2", "space_group": "Fm-3m", "lattice_lengths_A": [5.308, 5.308, 5.308], "face": "(111)", "cells_in_the_ending": 1, "outer_planes_before_relaxing": "Si, Co at 0.8 Å, Si at 1.5 Å", "on_the_relaxed_bare_face": "each element's outermost atom lies at a depth of 0.0 Å for Si and 0.7 Å for Co", "note": "The lattice lengths are the unstrained crystal's, and the bare levels the strained film's.", "bare_work_function_eV": 5.2}, "fit": "7 cells of CoSi₂(111) on 3 of Ba₃P₂O₈(0001), with [2-31] along [10-10], in 80.8 Å² and 201 atoms; the film is strained by −2.8% and −2.8% in the plane and +2.4% along its normal", "values": {"electron_barrier_eV": 5.96, "hole_barrier_eV": 1.1, "work_of_separation_J_per_m2": 0.34, "shortest_distance_across_A": 3.34, "interface_dipole_eV": 0.98}, "standard_errors": {}, "definitions": {"electron_barrier_eV": "The substrate's conduction edge less the Fermi level.", "hole_barrier_eV": "The Fermi level less the substrate's valence edge.", "work_of_separation_J_per_m2": "The energy to part the interface into two relaxed slabs, with the film still strained.", "shortest_distance_across_A": "The shortest distance between an atom of the substrate and one of the film.", "interface_dipole_eV": "How far joining raises the film's levels against the substrate's, from where a common vacuum level puts them."}, "search": ["the learned potential PET-MAD, with D3's dispersion, relaxed 32 placings, and has a work of separation of 0.48 J/m² for this one", "Ba₃P₂O₈ ends, before relaxing and in one cell of its face, in Ba, O₃ at 0.5 Å, P at 1.1 Å, BaO₂ at 2.6 Å", "CoSi₂ ends, before relaxing and in one cell of its face, in Si, Co at 0.8 Å, Si at 1.5 Å"], "other_endings": [], "bonding": "shortest distance across 3.34 Å (Si–O, the film's atom first); contacts within 1.17 times their covalent radii and 0.7 Å of both atoms' shortest: Si–Ba 3.7 per nm² at 3.41–3.42 Å, Co–Ba 3.7 per nm² at 3.96–3.97 Å", "structure": {"cell_A": [[0.0, 9.656, 0.0], [-8.363, -4.828, 0.0], [0.0, 0.0, 46.08]], "symbols": "Ba O O O P O Ba O P O O O Ba Ba O O O P O Ba O P O O O Ba Ba O O O P O Ba O P O O O Ba Ba O O O P O Ba O P O O O Ba Ba O O O P O Ba O P O O O Ba Ba O O O P O Ba O P O O O Ba Ba O O O P O Ba O P O O O Ba Ba O O O P O Ba O P O O O Ba Ba O O O P O Ba O P O O O Ba Si Co Si Si Co Si Si Co Si Si Co Si Si Co Si Si Co Si Si Co Si Si Co Si Si Co Si Si Co Si Si Co Si Si Co Si Si Co Si Si Co Si Si Co Si Si Co Si Si Co Si Si Co Si Si Co Si Si Co Si Si Co Si Si Co Si Si Co Si Si Co Si Si Co Si Si Co Si Si Co Si Si Co Si", "substrate_atoms": 117, "positions_from_the_learned_potential_A": [[-2.79, 4.83, 6.65], [-1.53, 2.33, 7.08], [-4.04, 2.34, 7.08], [-2.8, 0.16, 7.07], [-2.79, 1.61, 7.62], [-2.79, 1.6, 9.16], [-5.57, 3.22, 9.12], [-2.79, 4.83, 9.17], [-8.36, 4.83, 10.71], [-4.05, 4.1, 11.23], [-7.1, 4.1, 11.23], [-5.58, 1.45, 11.23], [-2.79, 1.61, 11.77], [-5.58, 3.22, 13.5], [-4.32, 0.73, 14.04], [-1.26, 0.73, 14.04], [-2.79, 3.37, 14.04], [0.0, 0.0, 14.57], [-5.58, 0.0, 16.11], [-2.79, 1.61, 16.12], [-5.58, 3.22, 16.14], [-5.58, 3.22, 17.67], [-6.83, 2.49, 18.2], [-4.32, 2.49, 18.2], [-5.58, 4.67, 18.2], [-5.58, 0.0, 18.74], [-2.79, 1.61, 20.47], [-4.31, 3.95, 20.98], [-6.84, 3.95, 20.97], [-5.58, 1.76, 20.98], [-5.58, 3.22, 21.5], [-5.59, 3.23, 23.04], [-5.58, -0.0, 23.13], [-2.8, 1.64, 23.05], [-2.79, 1.61, 24.6], [-4.04, 0.89, 25.13], [-1.53, 0.88, 25.11], [-2.78, 3.06, 25.16], [-5.58, 3.25, 25.62], [-5.57, -0.0, 6.65], [-4.32, 7.16, 7.08], [-6.83, -2.49, 7.08], [-5.58, 4.99, 7.07], [-5.58, -3.22, 7.62], [-5.58, 6.43, 9.16], [-8.36, -1.61, 9.12], [-5.57, -0.0, 9.17], [-2.79, 4.83, 10.71], [-6.83, -0.73, 11.23], [-1.53, 4.1, 11.23], [-8.36, -3.37, 11.23], [-5.58, -3.22, 11.77], [-0.0, 3.22, 13.5], [-7.1, -4.1, 14.04], [-4.05, 5.56, 14.04], [-5.58, -1.45, 14.04], [-2.79, 4.83, 14.57], [-8.36, -4.83, 16.11], [-5.58, 6.44, 16.12], [-0.0, 3.22, 16.14], [-0.0, 3.22, 17.67], [-1.26, 2.49, 18.2], [-7.1, -2.34, 18.2], [-8.36, -0.15, 18.2], [-8.36, -4.83, 18.74], [-5.58, -3.22, 20.47], [-7.1, -0.88, 20.98], [-1.26, 3.95, 20.98], [-0.0, 1.76, 20.97], [-0.0, 3.22, 21.5], [-0.0, 3.21, 23.04], [-0.0, 0.0, 23.11], [-5.54, 6.44, 23.06], [-5.57, -3.21, 24.6], [-6.84, -3.94, 25.11], [-4.33, 5.71, 25.16], [-5.58, -1.77, 25.13], [-0.02, 3.21, 25.62], [-8.36, 4.83, 6.65], [-7.11, 2.33, 7.08], [-1.25, 7.17, 7.08], [-0.01, 4.99, 7.07], [-0.0, 6.44, 7.62], [-0.0, 6.43, 9.16], [-2.79, -1.61, 9.12], [-8.36, 4.83, 9.17], [-5.57, 0.0, 10.71], [-1.26, 8.93, 11.23], [-4.32, -0.73, 11.23], [-2.79, 6.28, 11.23], [-8.36, 1.61, 11.77], [-2.79, -1.61, 13.5], [-1.53, 5.56, 14.04], [-6.83, 0.73, 14.04], [-0.0, 8.2, 14.04], [-5.58, -0.0, 14.57], [-2.79, 4.83, 16.11], [-0.0, 6.44, 16.12], [-2.79, 8.05, 16.14], [-2.79, 8.05, 17.67], [-4.05, -2.34, 18.2], [-1.53, 7.32, 18.2], [-2.79, -0.15, 18.2], [-2.79, 4.83, 18.74], [-0.0, 6.44, 20.47], [-1.53, -0.88, 20.97], [-4.05, -0.88, 20.98], [-2.79, 6.59, 20.98], [-2.79, -1.61, 21.5], [-2.78, -1.6, 23.04], [-2.79, 4.83, 23.13], [-0.02, 6.41, 23.06], [-8.36, 1.61, 24.6], [-1.25, 5.73, 25.15], [-7.1, 0.89, 25.13], [-8.35, 3.07, 25.11], [-2.77, 8.04, 25.62], [-5.17, -2.06, 39.43], [-5.56, 0.0, 38.77], [-3.57, -0.69, 37.92], [-5.56, 0.0, 36.45], [-3.57, -0.68, 35.62], [-5.17, -2.06, 34.79], [-3.58, -0.68, 33.32], [-5.16, -2.08, 32.5], [-5.57, 0.01, 31.72], [-5.16, -2.09, 30.22], [-5.57, 0.01, 29.46], [-3.6, -0.66, 28.8], [-1.58, 8.28, 39.43], [-1.98, 0.69, 38.77], [-8.35, 4.83, 37.92], [-1.98, 0.69, 36.45], [-8.35, 4.83, 35.62], [-1.58, 8.28, 34.79], [-8.35, -4.82, 33.33], [-1.59, 8.29, 32.49], [-1.98, 0.7, 31.66], [-1.58, 8.29, 30.2], [-1.98, 0.71, 29.34], [-8.36, -4.82, 28.68], [-2.78, 4.83, 39.43], [-3.17, 6.9, 38.77], [-1.18, 6.21, 37.92], [-3.18, 6.9, 36.45], [-1.18, 6.21, 35.62], [-2.78, 4.83, 34.79], [-1.19, 6.22, 33.33], [-2.78, 4.84, 32.48], [-3.17, 6.9, 31.66], [-2.78, 4.84, 30.19], [-3.17, 6.91, 29.33], [-1.19, 6.2, 28.68], [-6.36, 4.14, 39.43], [-6.76, -3.45, 38.77], [-4.77, 5.52, 37.92], [-6.76, -3.44, 36.45], [-4.77, 5.52, 35.62], [-6.36, 4.14, 34.79], [-4.77, 5.51, 33.33], [-6.37, 4.14, 32.49], [-6.76, -3.45, 31.66], [-6.37, 4.15, 30.2], [-6.76, -3.45, 29.34], [-4.76, 5.54, 28.67], [-7.56, 0.69, 39.43], [-7.95, 2.76, 38.77], [-5.96, 2.07, 37.92], [-7.95, 2.76, 36.45], [-5.96, 2.08, 35.62], [-7.56, 0.69, 34.79], [-5.97, 2.07, 33.32], [-7.58, 0.7, 32.5], [-7.96, 2.77, 31.66], [-7.58, 0.7, 30.22], [-7.97, 2.77, 29.34], [-5.97, 2.05, 28.8], [-0.39, 2.07, 39.43], [-0.78, 4.14, 38.77], [-7.16, -1.38, 37.92], [-0.79, 4.14, 36.45], [-7.16, -1.37, 35.62], [-0.39, 2.07, 34.79], [-7.16, -1.37, 33.32], [-0.38, 2.08, 32.49], [-0.79, 4.14, 31.66], [-0.39, 2.07, 30.2], [-0.79, 4.13, 29.33], [-7.13, -1.36, 28.79], [-3.97, 1.38, 39.43], [-4.37, 3.45, 38.77], [-2.38, 2.76, 37.92], [-4.37, 3.45, 36.45], [-2.38, 2.77, 35.62], [-3.97, 1.38, 34.79], [-2.37, 2.77, 33.33], [-3.96, 1.4, 32.5], [-4.37, 3.46, 31.66], [-3.96, 1.41, 30.22], [-4.38, 3.46, 29.33], [-2.4, 2.77, 28.68]], "relaxed_positions_A": [[-2.79, 4.83, 6.65], [-1.53, 2.33, 7.08], [-4.04, 2.34, 7.08], [-2.8, 0.16, 7.07], [-2.79, 1.61, 7.62], [-2.79, 1.6, 9.16], [-5.57, 3.22, 9.12], [-2.79, 4.83, 9.17], [-8.36, 4.83, 10.71], [-4.05, 4.1, 11.23], [-7.1, 4.1, 11.23], [-5.58, 1.45, 11.23], [-2.79, 1.61, 11.77], [-5.58, 3.22, 13.5], [-4.32, 0.73, 14.04], [-1.26, 0.73, 14.04], [-2.79, 3.37, 14.04], [0.0, 0.0, 14.57], [-5.58, 0.0, 16.11], [-2.79, 1.61, 16.12], [-5.58, 3.22, 16.14], [-5.58, 3.22, 17.67], [-6.83, 2.49, 18.2], [-4.32, 2.49, 18.2], [-5.58, 4.67, 18.2], [-5.58, 0.0, 18.74], [-2.79, 1.61, 20.47], [-4.31, 3.95, 21.01], [-6.84, 3.95, 20.99], [-5.57, 1.76, 21.0], [-5.58, 3.22, 21.52], [-5.6, 3.22, 23.06], [-5.58, 0.0, 23.14], [-2.82, 1.68, 23.12], [-2.79, 1.62, 24.66], [-4.04, 0.88, 25.19], [-1.53, 0.88, 25.15], [-2.78, 3.05, 25.25], [-5.6, 3.24, 25.59], [-5.57, -0.0, 6.65], [-4.32, 7.16, 7.08], [-6.83, -2.49, 7.08], [-5.58, 4.99, 7.07], [-5.58, -3.22, 7.62], [-5.58, 6.43, 9.16], [-8.36, -1.61, 9.12], [-5.57, -0.0, 9.17], [-2.79, 4.83, 10.71], [-6.83, -0.73, 11.23], [-1.53, 4.1, 11.23], [-8.36, -3.37, 11.23], [-5.58, -3.22, 11.77], [0.0, 3.22, 13.5], [-7.1, -4.1, 14.04], [-4.05, 5.56, 14.04], [-5.58, -1.45, 14.04], [-2.79, 4.83, 14.57], [-8.36, -4.83, 16.11], [-5.58, 6.44, 16.12], [0.0, 3.22, 16.14], [0.0, 3.22, 17.67], [-1.26, 2.49, 18.2], [-7.1, -2.34, 18.2], [-8.36, -0.15, 18.2], [-8.36, -4.83, 18.74], [-5.58, -3.22, 20.47], [-7.1, -0.88, 21.0], [-1.26, 3.95, 21.02], [0.0, 1.76, 20.99], [0.0, 3.22, 21.52], [0.02, 3.2, 23.06], [0.0, 0.0, 23.11], [-5.5, 6.43, 23.12], [-5.57, -3.22, 24.66], [-6.84, -3.94, 25.15], [-4.33, 5.71, 25.25], [-5.58, -1.77, 25.19], [-0.01, 3.19, 25.59], [-8.36, 4.83, 6.65], [-7.11, 2.33, 7.08], [-1.25, 7.17, 7.08], [-0.01, 4.99, 7.07], [-0.0, 6.44, 7.62], [-0.0, 6.43, 9.16], [-2.79, -1.61, 9.12], [-8.36, 4.83, 9.17], [-5.57, 0.0, 10.71], [-1.26, 8.93, 11.23], [-4.32, -0.73, 11.23], [-2.79, 6.28, 11.23], [-8.36, 1.61, 11.77], [-2.79, -1.61, 13.5], [-1.53, 5.56, 14.04], [-6.83, 0.73, 14.04], [0.0, 8.2, 14.04], [-5.58, 0.0, 14.57], [-2.79, 4.83, 16.11], [0.0, 6.44, 16.12], [-2.79, 8.05, 16.14], [-2.79, 8.05, 17.67], [-4.05, -2.34, 18.2], [-1.53, 7.32, 18.2], [-2.79, -0.15, 18.2], [-2.79, 4.83, 18.74], [0.0, 6.44, 20.47], [-1.52, -0.88, 20.99], [-4.05, -0.88, 21.0], [-2.79, 6.59, 21.02], [-2.79, -1.61, 21.52], [-2.78, -1.59, 23.06], [-2.79, 4.83, 23.15], [-0.04, 6.38, 23.12], [-8.37, 1.6, 24.66], [-1.26, 5.73, 25.24], [-7.11, 0.89, 25.19], [-8.36, 3.07, 25.15], [-2.76, 8.05, 25.59], [-5.17, -2.09, 39.48], [-5.56, -0.02, 38.82], [-3.57, -0.71, 37.97], [-5.57, -0.02, 36.5], [-3.57, -0.7, 35.68], [-5.17, -2.09, 34.84], [-3.58, -0.68, 33.36], [-5.16, -2.09, 32.55], [-5.56, -0.0, 31.77], [-5.15, -2.09, 30.24], [-5.57, 0.01, 29.52], [-3.6, -0.64, 28.76], [-1.58, 8.26, 39.48], [-1.98, 0.67, 38.82], [-8.35, 4.81, 37.97], [-1.98, 0.67, 36.5], [-8.35, 4.81, 35.68], [-1.58, 8.26, 34.84], [-8.36, -4.83, 33.36], [-1.59, 8.29, 32.54], [-1.98, 0.71, 31.7], [-1.59, 8.32, 30.24], [-1.97, 0.74, 29.37], [-8.35, -4.81, 28.61], [-2.78, 4.81, 39.48], [-3.17, 6.88, 38.82], [-1.18, 6.19, 37.97], [-3.18, 6.88, 36.5], [-1.18, 6.19, 35.68], [-2.78, 4.81, 34.84], [-1.21, 6.22, 33.36], [-2.78, 4.83, 32.53], [-3.16, 6.9, 31.69], [-2.78, 4.84, 30.2], [-3.14, 6.92, 29.37], [-1.16, 6.16, 28.59], [-6.36, 4.12, 39.48], [-6.76, -3.47, 38.82], [-4.77, 5.5, 37.97], [-6.76, -3.47, 36.5], [-4.77, 5.5, 35.68], [-6.36, 4.12, 34.84], [-4.78, 5.5, 33.36], [-6.38, 4.13, 32.54], [-6.75, -3.46, 31.7], [-6.4, 4.14, 30.24], [-6.73, -3.47, 29.37], [-4.71, 5.58, 28.57], [-7.56, 0.67, 39.48], [-7.95, 2.74, 38.82], [-5.96, 2.05, 37.97], [-7.95, 2.74, 36.5], [-5.96, 2.05, 35.68], [-7.56, 0.67, 34.84], [-5.98, 2.07, 33.36], [-7.58, 0.69, 32.54], [-7.97, 2.76, 31.7], [-7.6, 0.7, 30.23], [-7.99, 2.77, 29.38], [-5.98, 2.04, 28.76], [-0.39, 2.05, 39.48], [-0.78, 4.12, 38.82], [-7.16, -1.4, 37.97], [-0.79, 4.12, 36.5], [-7.16, -1.39, 35.68], [-0.39, 2.05, 34.84], [-7.16, -1.38, 33.36], [-0.38, 2.07, 32.54], [-0.79, 4.13, 31.69], [-0.37, 2.06, 30.23], [-0.8, 4.11, 29.37], [-7.1, -1.36, 28.75], [-3.97, 1.36, 39.48], [-4.37, 3.43, 38.82], [-2.38, 2.74, 37.97], [-4.37, 3.43, 36.5], [-2.38, 2.74, 35.68], [-3.97, 1.36, 34.84], [-2.37, 2.76, 33.36], [-3.97, 1.4, 32.54], [-4.38, 3.46, 31.69], [-3.97, 1.43, 30.24], [-4.41, 3.49, 29.37], [-2.44, 2.79, 28.58]], "largest_force_eV_per_A": 0.041}, "run_times": ["structure search with the learned potential PET-MAD and D3 (201 atoms): 545 s on 16 vCPUs (AMD EPYC).", "r²SCAN+rVV10 potentials and edges of a bulk crystal in our DFT code (13 atoms): 5 s on 16 vCPUs (AMD EPYC).", "HSE06 band edges of a bulk crystal in our DFT code (13 atoms): 21 s on 16 vCPUs (Intel Xeon).", "r²SCAN+rVV10 relaxation of a slab in our DFT code, 3 runs (84 to 201 atoms): 68 to 804 s each on 16 vCPUs (AMD EPYC, Intel Xeon).", "r²SCAN+rVV10 single point of a slab in our DFT code, 3 runs (84 to 201 atoms): 58 to 387 s each on 16 vCPUs (AMD EPYC, Intel Xeon)."]}